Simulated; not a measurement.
{"property": "local vibrational modes of a defect", "host": "zinc-blende InP", "formula": "InP", "defect": "P on a site of In paired with P on a site of In", "symbol": "P_In–P_In", "charge": "+2", "space_group_of_the_host": "F-43m", "series": ["Local modes of P on a site of In paired with another defect, in zinc-blende InP", "Local modes of P_In–P_In in zinc-blende InP, by charge", "Local modes of P_In–P_In(+2) across hosts"], "method": "Every value is calculated by DFT, and not measured, in the plane-wave PAW program VASP 6.6.1, and is in the meta-GGA r²SCAN unless it's under another method's name. The cell has 64 sites, on the lattice of r²SCAN in our DFT code, with a shifted 2×2×2 k-mesh, a cutoff of 500 eV and the PAW files In_d and P_GW. Its charge has a uniform background, and its forces no correction for that. Each run began with a rough one in PBEsol, from neutral atoms, whose mismatch in charge can set off a BRMIX warning there. The form and spin that it starts from were the lowest at this charge in HSE06, in a search of many sites, shapes and spins in our DFT code, on an earlier build, in which this charge is stable for some Fermi levels. That leaves out states whose carrier spreads into the host's bands. Such a search misses a lower form in about 4% of cases. r²SCAN relaxed that start, and moved each light atom (P#1 and P#2) by ±0.02 Å along three axes. The other force constants began as the perfect supercell's in r²SCAN, with guessed springs for new bonds. Those that a local mode needs were then calculated, by further moves along it, until at least 95% of it lay along calculated moves. That analysis is by our own code. To compare methods, the GGAs PBEsol and RPBE were each set to relax the defect in that cell, and to move it there along the highest of those modes, up to three (only the highest of a degenerate set), allowing for a small change in their shape. All keep that one lattice. Each method's own would change its values. There is no dispersion term, spin–orbit coupling, temperature or zero-point expansion of the lattice.", "lab_check": "For modes of heavier atoms, r²SCAN passed a check against 45 measured lines in semiconductors, with none in an oxide. It found no mode for one. Its harmonic values of the rest were 2.0% off on average and 9% at worst, and its changes between defects in one host were 8% off, with the right sign in 269 of the 270 that were over 3%. HSE06 was about 2% off, and PBEsol and RPBE 3 to 4% too low. Over both H and heavier atoms, 45 isotope shifts were 4.6% off. Most of the measured lines were read in abstracts, reviews and tables, and no mode in a gap of the host's bands was among them.", "known_error": "No larger cell was tried in this host. In silicon, a cell of this size with this k-mesh mostly gave wavenumbers up to 3% lower than one of 216 sites, and another structure for H beside Pt or Ag. Harder PAW files at 950 eV changed 115 defects' modes by 0.5% on average and 7% at most. Moving every atom changed three defects' by at most 0.2%. A mode near a band's edge can count as local in one cell and not in another, and one can be missed if it's weakly localised, above all in a gap, or if it lies mostly on a displaced neighbour. Under 1,000 cm⁻¹ HSE06's values, which come from its forces, are now and then rough. ", "definitions": "A local mode here lies outside the perfect crystal's phonon bands (over 1% above their top, or in a gap and 2.5% clear of them), and has at least 30% of its kinetic energy on the light atoms and their neighbours. The defect's other atoms may have modes of their own, which are given apart, and only where they were calculated and lie over 2% above the bands. The point group is that of the atoms within about 3 Å of the defect, to 0.05 Å. Modes that it makes degenerate are given as one, at their mean, since the cell's shape and its k-points can split them, and can lower the point group too. Wavenumbers are harmonic unless they're called anharmonic, and are for each element's commonest isotope. Whether a mode shows in infrared absorption or Raman scattering isn't calculated. A light atom's force constants and own wavenumbers are with every other atom held, along its three principal axes, and aren't lines of a spectrum. Its quartiles are those of the wavenumbers among which its kinetic energy along that axis is shared once all atoms move. Inside the host's bands these are rough, since they rest mostly on the perfect crystal's force constants, and are no sharp lines. A small v is a vacancy.", "notes": ["The calculated moves show that the defect has a further mode above the host's bands. It has no value here, as it lies mostly on other atoms, or wasn't calculated in full.", "It may have further local modes, whose calculation didn't settle.", "In a cell of 64 sites with one k-point the highest compared wavenumber moved by -6%, so the methods aren't compared there, and HSE06 wasn't run.", "Its values may then still depend on the cell's size and the k-points.", "PBEsol has no values, as by our test it relaxed to another structure, or put the unpaired electrons elsewhere.", "RPBE has no values, as by our test it relaxed to another structure, or put the unpaired electrons elsewhere."], "structure_in_r²SCAN": {"shape": "One P lies on a 4-fold site of In, with 4 P at 2.23 to 2.28 Å. One P lies on a 4-fold site of In, with 4 P at 2.25 to 2.72 Å. Those two atoms are 4.57 Å apart.", "point_group": "Cs", "atoms_Å": {"P#1": "0.000 0.000 0.000", "P#2": "0.014 -3.233 -3.233", "P#3": "0.945 -1.427 -1.427", "P#4": "1.193 -4.588 -4.588", "P#5": "1.243 1.326 1.325", "P#6": "-1.366 -1.356 1.227", "P#7": "-1.367 1.227 -1.356", "P#8": "-1.376 -1.885 -4.450", "P#9": "-1.376 -4.451 -1.885", "In#10": "-0.167 -6.122 -6.122", "In#11": "-0.039 -0.191 -5.973"}, "largest_force_left_eV/Å": 0.008}, "electrons_in_r²SCAN": {"net_spin_μB": 0, "least_gap_within_one_spin_at_the_k_point_eV": 0.96, "energies_of_other_net_spins_above_it_unrelaxed_eV": {"2 μB": 1.14}}, "top_of_the_host's_phonon_bands_in_r²SCAN": "341 cm⁻¹, from the force constants of a perfect cell of 216 sites. Those lack the long-range field of the longest longitudinal optical waves, which may lie higher, or in a gap. Without that field a gap among the optical bands can also close, and a mode in it then isn't listed.", "local_modes": [{"r²SCAN_wavenumber_cm⁻¹": 391, "degeneracy": 1, "lies": "15% above the host's phonon bands", "motion": "It's shared by P#1 and P#2.", "shares_of_its_kinetic_energy": {"P#2": 0.33, "P#4": 0.28, "P#1": 0.18, "P#5": 0.07, "P#9": 0.03, "P#8": 0.03}, "moves_for_a_longest_of_1": {"P#1": "-0.08 -0.53 -0.50", "P#2": "-0.62 0.55 0.56", "P#3": "-0.14 0.14 0.13", "P#4": "0.04 -0.64 -0.65", "P#5": "0.02 0.34 0.32", "P#6": "0.02 0.15 0.10", "P#7": "0.01 0.12 0.14", "P#8": "0.26 -0.15 -0.04", "P#9": "0.27 -0.03 -0.15", "In#10": "0.02 0.04 0.04"}, "changes_of_bonds_with_those_moves": {"P#1–P#3": -0.86, "P#1–P#5": 1.05, "P#1–P#6": -0.13, "P#2–P#4": 1.79, "P#2–P#9": -0.66, "P#2–P#8": -0.63, "P#2–P#3": -0.39}, "direction_of_P#2's_move": "3° from a ⟨111⟩ direction"}, {"r²SCAN_wavenumber_cm⁻¹": 386, "degeneracy": 1, "lies": "13% above the host's phonon bands", "motion": "It's shared by P#1 and P#2.", "shares_of_its_kinetic_energy": {"P#1": 0.4, "P#5": 0.17, "P#2": 0.14, "P#4": 0.09, "P#6": 0.03, "P#7": 0.03, "P#3": 0.03, "P#8": 0.03, "P#9": 0.02}, "moves_for_a_longest_of_1": {"P#1": "-0.43 -0.64 -0.63", "P#2": "0.50 -0.24 -0.23", "P#3": "-0.16 0.17 0.16", "P#4": "-0.05 0.34 0.34", "P#5": "0.13 0.46 0.46", "P#6": "0.18 0.21 0.09", "P#7": "0.17 0.09 0.21", "P#8": "-0.24 0.07 -0.04", "P#9": "-0.23 -0.03 0.07"}, "changes_of_bonds_with_those_moves": {"P#1–P#3": -0.9, "P#1–P#5": 1.6, "P#1–P#7": -0.47, "P#1–P#6": -0.48, "P#2–P#4": -0.98, "P#2–P#9": 0.5, "P#2–P#8": 0.53, "P#2–P#3": 0.3}, "direction_of_P#1's_move": "10° from a ⟨111⟩ direction"}, {"r²SCAN_wavenumber_cm⁻¹": 380, "degeneracy": 1, "lies": "11% above the host's phonon bands", "shares_of_its_kinetic_energy": {"P#1": 0.51, "P#3": 0.1, "P#6": 0.1, "P#7": 0.1, "P#5": 0.06, "P#2": 0.04}, "moves_for_a_longest_of_1": {"P#1": "-0.96 0.17 0.21", "P#2": "-0.27 -0.02 0.00", "P#3": "0.36 -0.19 -0.19", "P#4": "0.09 0.00 -0.01", "P#5": "0.35 0.01 0.00", "P#6": "0.40 0.06 -0.21", "P#7": "0.40 -0.19 0.03", "P#8": "0.14 -0.01 0.06", "P#9": "0.14 0.08 -0.01"}, "changes_of_bonds_with_those_moves": {"P#1–P#3": 1.05, "P#1–P#5": 0.5, "P#1–P#7": -0.9, "P#1–P#6": -0.97, "P#2–P#4": 0.18, "P#2–P#9": -0.31, "P#2–P#8": -0.27}, "direction_of_P#1's_move": "16° from a ⟨100⟩ direction"}, {"r²SCAN_wavenumber_cm⁻¹": 376, "degeneracy": 1, "lies": "10% above the host's phonon bands", "motion": "It's shared by P#1 and P#2.", "shares_of_its_kinetic_energy": {"P#1": 0.44, "P#7": 0.12, "P#2": 0.12, "P#6": 0.12, "P#8": 0.04, "P#9": 0.04, "P#5": 0.03, "P#3": 0.03}, "moves_for_a_longest_of_1": {"P#1": "0.03 -0.70 0.71", "P#2": "0.01 -0.38 0.36", "P#3": "0.00 0.18 -0.18", "P#4": "-0.01 0.11 -0.10", "P#5": "-0.02 0.18 -0.19", "P#6": "0.18 0.31 -0.37", "P#7": "-0.21 0.37 -0.31", "P#8": "-0.14 0.13 -0.23", "P#9": "0.13 0.24 -0.13"}, "changes_of_bonds_with_those_moves": {"P#1–P#7": 1.32, "P#1–P#6": -1.27, "P#2–P#9": -0.69, "P#2–P#8": 0.71}, "direction_of_P#1's_move": "2° from a ⟨110⟩ direction"}, {"r²SCAN_wavenumber_cm⁻¹": 371, "degeneracy": 1, "lies": "9% above the host's phonon bands", "shares_of_its_kinetic_energy": {"P#2": 0.36, "P#9": 0.18, "P#8": 0.17, "P#1": 0.12, "P#4": 0.04, "P#6": 0.04, "P#7": 0.04}, "moves_for_a_longest_of_1": {"P#1": "-0.01 -0.41 0.40", "P#2": "0.00 0.70 -0.71", "P#3": "-0.01 0.08 -0.06", "P#4": "0.00 -0.23 0.23", "P#5": "0.00 0.11 -0.11", "P#6": "0.14 0.17 -0.24", "P#7": "-0.12 0.23 -0.18", "P#8": "0.39 -0.17 0.55", "P#9": "-0.38 -0.56 0.18"}, "changes_of_bonds_with_those_moves": {"P#1–P#7": 0.76, "P#1–P#6": -0.78, "P#2–P#9": 1.43, "P#2–P#8": -1.42}, "direction_of_P#2's_move": "0° from a ⟨110⟩ direction"}, {"r²SCAN_wavenumber_cm⁻¹": 269, "degeneracy": 1, "lies": "in the gap between the host's phonon bands, from 179 to 295 cm⁻¹", "motion": "It's mostly a motion of other atoms, with under a tenth of its kinetic energy on P#1 and P#2.", "shares_of_its_kinetic_energy": {"P#4": 0.3, "P#9": 0.22, "P#8": 0.17, "P#5": 0.06, "P#7": 0.05, "P#6": 0.05, "P#3": 0.03}, "moves_for_a_longest_of_1": {"P#3": "-0.01 0.22 -0.20", "P#4": "0.03 -0.72 0.69", "P#5": "0.04 0.29 -0.32", "P#6": "0.25 -0.05 0.31", "P#7": "-0.25 -0.32 0.04", "P#8": "0.35 -0.22 -0.63", "P#9": "-0.42 0.70 0.26", "In#11": "-0.03 -0.03 0.04"}}, {"r²SCAN_wavenumber_cm⁻¹": 264, "degeneracy": 1, "lies": "in the gap between the host's phonon bands, from 179 to 295 cm⁻¹", "motion": "It's mostly a motion of other atoms, with under a tenth of its kinetic energy on P#1 and P#2.", "shares_of_its_kinetic_energy": {"P#5": 0.32, "P#3": 0.28, "P#7": 0.13, "P#6": 0.13}, "moves_for_a_longest_of_1": {"P#3": "0.02 0.66 -0.66", "P#4": "0.00 -0.18 0.16", "P#5": "0.02 -0.71 0.70", "P#6": "-0.14 -0.43 -0.44", "P#7": "0.11 0.47 0.43", "P#8": "-0.02 -0.11 -0.11", "P#9": "0.01 0.13 0.14"}}, {"r²SCAN_wavenumber_cm⁻¹": 227, "degeneracy": 1, "lies": "in the gap between the host's phonon bands, from 179 to 295 cm⁻¹", "shares_of_its_kinetic_energy": {"P#3": 0.21, "P#2": 0.15, "P#1": 0.12, "P#5": 0.11, "P#6": 0.05, "P#4": 0.05, "P#7": 0.05, "P#8": 0.03, "P#9": 0.03}, "moves_for_a_longest_of_1": {"P#1": "-0.10 0.51 0.52", "P#2": "-0.28 -0.55 -0.55", "P#3": "-0.99 -0.11 -0.11", "P#4": "0.30 -0.29 -0.27", "P#5": "0.47 0.39 0.39", "P#6": "-0.09 0.31 0.39", "P#7": "-0.07 0.38 0.32", "P#8": "-0.06 -0.23 -0.30", "P#9": "-0.06 -0.29 -0.24", "In#10": "0.05 0.09 0.09"}, "changes_of_bonds_with_those_moves": {"P#1–P#3": 0.43, "P#1–P#5": 0.16, "P#2–P#3": 0.34}}, {"r²SCAN_wavenumber_cm⁻¹": 198, "degeneracy": 1, "lies": "in the gap between the host's phonon bands, from 179 to 295 cm⁻¹", "shares_of_its_kinetic_energy": {"P#2": 0.21, "P#3": 0.15, "P#4": 0.12, "P#5": 0.1, "P#1": 0.07, "In#10": 0.06, "P#8": 0.03, "P#9": 0.03, "P#7": 0.02}, "moves_for_a_longest_of_1": {"P#1": "-0.40 -0.22 -0.32", "P#2": "0.01 -0.73 -0.69", "P#3": "0.46 0.52 0.50", "P#4": "0.40 -0.45 -0.44", "P#5": "-0.47 -0.34 -0.37", "P#6": "-0.16 -0.16 -0.10", "P#7": "-0.21 -0.03 -0.24", "P#8": "0.03 -0.27 -0.21", "P#9": "0.01 -0.23 -0.26", "In#10": "0.07 0.20 0.19", "In#11": "0.05 0.05 0.00"}, "changes_of_bonds_with_those_moves": {"P#1–P#3": -0.64, "P#1–P#5": -0.13, "P#2–P#4": -0.11, "P#2–P#3": 1.77}, "direction_of_P#2's_move": "2° from a ⟨110⟩ direction"}, {"r²SCAN_wavenumber_cm⁻¹": 194, "degeneracy": 1, "lies": "in the gap between the host's phonon bands, from 179 to 295 cm⁻¹", "shares_of_its_kinetic_energy": {"P#1": 0.17, "P#6": 0.12, "P#5": 0.07, "P#2": 0.06, "P#3": 0.06, "P#4": 0.04, "P#9": 0.02, "P#7": 0.02}, "moves_for_a_longest_of_1": {"P#1": "0.89 0.35 -0.29", "P#2": "0.57 -0.12 -0.15", "P#3": "0.54 0.11 -0.19", "P#4": "0.37 -0.20 -0.21", "P#5": "0.53 0.35 0.14", "P#6": "0.63 0.43 -0.35", "P#7": "0.36 0.10 -0.03", "P#8": "0.29 -0.14 0.04", "P#9": "0.31 0.05 -0.20", "In#10": "0.12 0.09 0.04"}, "changes_of_bonds_with_those_moves": {"P#2–P#3": 0.12}}, {"r²SCAN_wavenumber_cm⁻¹": 193, "degeneracy": 1, "lies": "in the gap between the host's phonon bands, from 179 to 295 cm⁻¹", "shares_of_its_kinetic_energy": {"P#1": 0.24, "P#7": 0.18, "P#6": 0.1, "P#3": 0.06, "P#5": 0.03}, "moves_for_a_longest_of_1": {"P#1": "0.25 -0.70 0.66", "P#2": "0.18 -0.08 -0.09", "P#3": "0.20 -0.31 0.31", "P#4": "0.14 -0.10 -0.09", "P#5": "0.12 -0.17 0.27", "P#6": "-0.14 -0.45 0.44", "P#7": "0.43 -0.53 0.55", "P#8": "0.10 -0.09 -0.01", "P#9": "0.10 0.01 -0.05", "In#10": "0.05 -0.03 0.09", "In#11": "0.03 0.02 0.04"}, "changes_of_bonds_with_those_moves": {"P#2–P#3": 0.12}, "direction_of_P#1's_move": "15° from a ⟨110⟩ direction"}, {"r²SCAN_wavenumber_cm⁻¹": 187, "degeneracy": 1, "lies": "in the gap between the host's phonon bands, from 179 to 295 cm⁻¹", "shares_of_its_kinetic_energy": {"P#2": 0.25, "P#8": 0.14, "P#9": 0.13, "In#11": 0.08}, "moves_for_a_longest_of_1": {"P#1": "0.00 -0.05 0.07", "P#2": "0.02 -0.69 0.72", "P#3": "0.00 -0.09 0.08", "P#4": "0.00 -0.19 0.19", "P#5": "0.01 -0.03 0.05", "P#6": "-0.04 -0.05 0.03", "P#7": "0.04 -0.03 0.07", "P#8": "0.32 -0.46 0.48", "P#9": "-0.31 -0.45 0.46", "In#11": "0.04 0.21 -0.20"}, "direction_of_P#2's_move": "1° from a ⟨110⟩ direction"}], "light_atoms_in_r²SCAN": [{"atom": "P#1", "neighbours_Å": {"P#3": 2.228, "P#5": 2.249, "P#7": 2.283, "P#6": 2.283}, "principal_axes": [{"axis": "-0.49 -0.61 -0.62", "force_constant_eV/Å²": 11.8, "own_wavenumber_cm⁻¹": 322, "quartiles_cm⁻¹": [200, 390, 390]}, {"axis": "-0.02 -0.70 0.71", "force_constant_eV/Å²": 10.8, "own_wavenumber_cm⁻¹": 308, "quartiles_cm⁻¹": [190, 370, 380]}, {"axis": "-0.87 0.36 0.33", "force_constant_eV/Å²": 10.8, "own_wavenumber_cm⁻¹": 307, "quartiles_cm⁻¹": [180, 380, 380]}]}, {"atom": "P#2", "neighbours_Å": {"P#4": 2.249, "P#9": 2.287, "P#8": 2.287, "P#3": 2.719}, "principal_axes": [{"axis": "0.72 -0.49 -0.50", "force_constant_eV/Å²": 10.8, "own_wavenumber_cm⁻¹": 309, "quartiles_cm⁻¹": [190, 320, 390]}, {"axis": "0.01 -0.71 0.70", "force_constant_eV/Å²": 9.57, "own_wavenumber_cm⁻¹": 290, "quartiles_cm⁻¹": [190, 320, 370]}, {"axis": "0.70 0.51 0.50", "force_constant_eV/Å²": 7.09, "own_wavenumber_cm⁻¹": 249, "quartiles_cm⁻¹": [180, 200, 340]}]}], "bonds_by_method_Å": {"mean from P#1 to P#3, P#5, P#7 and P#6": {"r²SCAN": 2.261}, "mean from P#2 to P#4, P#9 and P#8": {"r²SCAN": 2.275}}, "host_crystal": {"primitive_cell_Å": ["2.9534 -2.9534 0.0000", "-2.9534 0.0000 -2.9533", "2.9534 2.9534 0.0000"], "supercell_matrices": {"64 sites": [[-2, -4, -2], [-2, 0, 2], [-2, 0, -2]]}}, "run_times": ["r²SCAN relaxation, force constants and local modes, in VASP, in the small cell, on a 2×2×2 k-mesh (64 atoms): 13,828 s on 32 vCPUs (AMD EPYC).", "r²SCAN relaxation and displacements, in VASP, in the small cell (64 atoms): 1,889 s on 16 vCPUs (Intel Xeon).", "PBEsol relaxation and displacements, in VASP, in the small cell, on a 2×2×2 k-mesh (64 atoms): 1,274 s on 32 vCPUs (AMD EPYC).", "RPBE relaxation and displacements, in VASP, in the small cell, on a 2×2×2 k-mesh (64 atoms): 1,514 s on 32 vCPUs (AMD EPYC).", "r²SCAN single point at another spin, in VASP, in the small cell, on a 2×2×2 k-mesh (64 atoms): 322 s on 32 vCPUs (AMD EPYC)."]}